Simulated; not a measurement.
{"reaction": "NbBr5 + TiCl4 → NbBr4Cl + TiBrCl3", "what": "Exchange of ligands in the gas: Br on Nb changes places with Cl on the Ti of TiCl4.", "about": "One reaction of two uncharged molecules in the gas. The first is a precursor for atomic layer or chemical vapour deposition, a fragment of one or the product of its earlier exchanges, and the other a co-reactant, etchant, by-product or radical that it may meet. Such reactions run where doses overlap, and are only analogues of those on a surface. The reaction was listed by rule, so the same pair may react faster in another way, and its molecules may never have been made. Each is taken as a monomer, though some, such as BH3 and many of Al's, dimerise. Formulas show which atoms are joined, and no multiple bonds.", "method": {"program": "PySCF 2.15.1, in Gaussian basis sets with density fitting. Elements beyond Kr have scalar-relativistic core potentials, and lighter ones no relativity.", "search": "The learned potential OrbMol-v2 searched each molecule's shapes, conformers and spins. It sought the path from random guesses with the bonds half made, and by drawing the free molecules together, and followed each saddle down on both sides. Isomers of one complex are taken to interconvert freely.", "structures": "The lowest few forms of each molecule and the lowest path's saddles were relaxed in ωB97X-D3(BJ), in def2-TZVP with def2-SVP on C and H. So were that path's intermediates, and the reactants' complex and the deepest one where the potential binds them by over 34 kJ/mol, in one whole spin. That functional also gave the harmonic vibrations (by finite differences), the dipoles, the Mayer bond orders and the Hirshfeld charges, whose free atoms are spherical, spin-restricted Hartree–Fock ones.", "energies": "Single points on those structures in def2-TZVPD, with no counterpoise correction. ωB97M-V is the main method, and each molecule has the spin that is lowest in it. Open shells are unrestricted, and so is a singlet saddle, pair's complex or molecule with a partly filled d shell, where ωB97X-D3(BJ) finds that lower. Those states were tested for stability only in that functional, from which the others start. The d⁰ molecules of Cr, Ru and Os were tested too, unless a doubt says otherwise, but are taken as open shells only where all four functionals prefer that by 8 kJ/mol or more, since exact exchange favours it. Other singlet molecules are restricted and untested. r²SCAN has no exact exchange, and usually puts barriers too low. Spin–orbit coupling is left out, but for the levels of free O, OH and halogen atoms, which are from separate first-order PBE0 runs in our DFT code.", "CCSD(T)": "On restricted Hartree–Fock orbitals with a frozen core, in def2-TZVPP, plus MP2's change on going to def2-QZVPP. It isn't extrapolated to a complete basis. Transition metals' outer s and p shells, and the d shells of Ga to Br and In to I, are correlated in these valence bases with no counterpoise correction, which overbinds their saddles and complexes (by up to 26 kJ/mol, or 39%, in a few tests in MP2).", "thermal_terms": "Ideal gases at 1 bar, of rigid rotors with unscaled harmonic vibrations, each in one conformer. The entropy of modes under about 100 cm⁻¹ is damped by Grimme's formula. All the methods share these terms."}, "known_errors": ["Against measurements on small molecules, ωB97M-V missed three of our five marks. Its reaction enthalpies are off by 7 kJ/mol on average (8%) in 27 cases with no transition metal, which passed, and by 20 (24%) in 14 with one, which missed. Its 16 rates of abstraction are off threefold on average, which passed. Its 12 other rates are off twentyfold, and their changes between like cases by 106%, which missed. The worst are its only two of transition metals: Ti(NMe2)4 with NH3 is ten million times too slow, for no known reason, and Fe(CO)4 with H2, which changes spin, 20,000 times too fast. Its 20 activation energies are off by 7 kJ/mol (42%), which missed. In that order CCSD(T), which lacks that Ti case, is off by 6%, 16%, elevenfold, eightfold and 21%. Four more cases have no calculated rate. Nearly all the rates are of silanes and germanes, and none is of Mo, W, Ru, Rh or Ir, nor of an exchange between centres, a silylation, an addition to an oxo or a transfer of O.", "In 47 random cases with a rate, most of them small, a separate search from other random starts gave one over ten times higher in 1 (2%), by 300,000 times, and over ten times lower in 2.", "DFT refines only the potential's lowest saddle for a stage, unless that fails. "], "molecules": {"NbBr5": {"spin": "singlet", "reacting_bonds": ["Nb–Br 2.45 Å, order 1.16"], "charges_e": ["Nb +0.61"], "dipole_D": 0.01, "symmetry_number": 6}, "TiCl4": {"spin": "singlet", "reacting_bonds": ["Ti–Cl 2.16 Å, order 1.20"], "dipole_D": 0.0, "symmetry_number": 12}, "NbBr4Cl": {"spin": "singlet", "reacting_bonds": ["Nb–Cl 2.30 Å, order 1.14"], "charges_e": ["Nb +0.63"], "dipole_D": 0.11, "symmetry_number": 3}, "TiBrCl3": {"spin": "singlet", "reacting_bonds": ["Ti–Br 2.30 Å, order 1.21"], "dipole_D": 0.17, "symmetry_number": 3}}, "reaction_enthalpy_at_298_K_kJ_mol": {"ωB97M-V": -0.6, "PW6B95-D3(BJ)": 0.6, "PBE0-D3(BJ)": 0.4, "r²SCAN-D4": -1.4, "CCSD(T)": -0.7, "range": "2.0 kJ/mol, of values near zero", "signs": "too near zero to tell"}, "of_which_zero_point_kJ_mol": 0.2, "reaction_entropy_at_298_K_J_mol_K": 17.3, "ωB97M-V_reaction_free_energy_at_1_bar_kJ_mol": {"100 °C": -7.1, "200 °C": -8.8, "300 °C": -10.6, "400 °C": -12.4}, "paths": [{"whole_spin": "singlet", "tries": 192, "path": "The lowest found, which DFT didn't confirm whole, so it has no rate. A lower one may exist.", "stages": [{"no_saddle_in_DFT": "The potential has one between the reactants' complex and an intermediate with both the old and the new bonds. DFT converged one from it, but its descents didn't reach those minima.", "electronic_energy_of_the_potentials_saddle_over_the_free_reactants_kJ_mol": {"ωB97M-V": -18.1, "PW6B95-D3(BJ)": -27.4, "PBE0-D3(BJ)": -19.0, "r²SCAN-D4": -13.4, "range": "14.0 kJ/mol, 72% of their mean size", "signs": "agree"}}, {"no_saddle_in_DFT": "The potential has one between an intermediate with both the old and the new bonds and the products' complex. DFT converged one from it, but its descents didn't reach those minima.", "electronic_energy_of_the_potentials_saddle_over_the_free_reactants_kJ_mol": {"ωB97M-V": -18.8, "PW6B95-D3(BJ)": -27.6, "PBE0-D3(BJ)": -19.7, "r²SCAN-D4": -14.9, "range": "12.7 kJ/mol, 63% of their mean size", "signs": "agree"}}], "lowest_complexes_found": [{"what": "an intermediate with both the old and the new bonds", "enthalpy_over_the_free_reactants_at_298_K_kJ_mol": {"ωB97M-V": -26.7, "PW6B95-D3(BJ)": -43.4, "PBE0-D3(BJ)": -28.4, "r²SCAN-D4": -12.1, "range": "31.3 kJ/mol, 113% of their mean size", "signs": "agree"}, "entropy_at_298_K_J_mol_K": -176.5, "parting": ["Nb–Br 2.60 Å, order 0.76", "Ti–Cl 2.54 Å, order 0.48"], "forming": ["Nb–Cl 2.45 Å, order 0.76", "Ti–Br 2.67 Å, order 0.50"], "other_bonds_between_the_two": ["Br–Ti 2.67 Å, order 0.50"], "charge_on_the_first_reactants_atoms_e": 0.21}]}], "run_times": ["search over shapes, conformers and spins, with the learned potential OrbMol-v2, 4 runs (5 to 6 atoms): 18 to 21 s each on 4 vCPUs (AMD EPYC, Intel Xeon).", "ωB97X-D3(BJ) relaxations and vibrations, and single points in four functionals, in PySCF, 4 runs (5 to 6 atoms): 186 to 1,938 s each on 8 vCPUs (AMD EPYC).", "search for a reaction's path, with the learned potential OrbMol-v2, 2 runs (11 atoms): 252 to 362 s each on 16 vCPUs (AMD EPYC, Intel Xeon).", "a saddle search in PySCF, with no result as it passed its time limit: 60,004 s on 32 vCPUs (Intel Xeon).", "ωB97X-D3(BJ) saddle search and vibrations, and single points in four functionals, in PySCF (11 atoms): 40,638 s on 60 vCPUs (AMD EPYC).", "ωB97X-D3(BJ) saddle search and vibrations, and single points in four functionals, in PySCF (11 atoms): 33,258 s on 32 vCPUs (AMD EPYC).", "ωB97X-D3(BJ) relaxation of a complex, its vibrations, and single points in four functionals, in PySCF (11 atoms): 3,526 s on 32 vCPUs (AMD EPYC).", "CCSD(T) in a triple-zeta basis, and MP2 in that and a quadruple-zeta one, in PySCF (6 atoms): 1,318 s on 32 vCPUs (AMD EPYC).", "CCSD(T) in a triple-zeta basis, and MP2 in that and a quadruple-zeta one, in PySCF, 2 runs (5 atoms): 423 to 705 s each on 8 vCPUs (AMD EPYC).", "CCSD(T) in a triple-zeta basis, and MP2 in that and a quadruple-zeta one, in PySCF (6 atoms): 2,102 s on 16 vCPUs (AMD EPYC)."]}